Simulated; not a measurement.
{"series": "Defects on a site of As in zinc-blende BAs, at the charge -1", "what_changes": "the guest", "about": "These values are gathered from the members' own records, and the series may have further members that aren't given here. A pair of members is compared in the methods that have both. The methods disagree on it if two put it in opposite orders, each by more than any stated margin, and it's otherwise too close to tell if one is within that margin. Signs are counted likewise. A percentage is null where the mean size is within the margin. Agreement between methods doesn't show that they're right.", "quantities": [{"quantity": "the relaxation volume with the Fermi level tied to the valence band's edge, in Å³", "methods_and_checks": ["Plane-wave PAW DFT, from supercells' stresses, with each method on its own lattice. Against measurements, and as a share of their mean size, HSE06 missed the volumes of 12 dopants in Si, Ge, GaAs and diamond by 20% on average, the pressure shifts of 16 levels in Si, Ge, GaAs and InP by 19%, and the traceless dipoles of 6 defects in Si and diamond by 26%, with every clear sign right. Most of those levels' shifts are largely the band's own. No other host was checked, and so no oxide or nitride."], "members": [{"member": "C on a site of As", "HSE06": -17.0, "DD-r²SCAN": -16.8, "r²SCAN": -17.0}, {"member": "Si on a site of As", "HSE06": -2.0, "DD-r²SCAN": -2.0, "r²SCAN": -2.1}, {"member": "a vacancy of As", "note": "The search met a lower arrangement of the same atoms, as another defect or with the host rebuilt, so this one is only metastable.", "HSE06": -2.4, "DD-r²SCAN": -2.3, "r²SCAN": -2.5}], "agreement": {"margin": 0.7, "all methods": {"on_each_member's_sign": {"agree": 3, "disagree": 0}, "on_each_pair's_order": {"agree": 2, "disagree": 0, "too_close_to_tell": 1}}, "DD-r²SCAN against HSE06": {"on_each_member's_sign": {"agree": 3, "disagree": 0}, "on_each_pair's_order": {"agree": 2, "disagree": 0, "too_close_to_tell": 1}, "mean_difference": 0.1, "mean_absolute_difference_as_percent_of_the_mean_size": 1.4, "mean_absolute_difference_in_changes_between_members_as_percent_of_their_mean_size": 1.3}, "r²SCAN against HSE06": {"on_each_member's_sign": {"agree": 3, "disagree": 0}, "on_each_pair's_order": {"agree": 2, "disagree": 0, "too_close_to_tell": 1}, "mean_difference": -0.0667, "mean_absolute_difference_as_percent_of_the_mean_size": 0.9, "mean_absolute_difference_in_changes_between_members_as_percent_of_their_mean_size": 0.7}}}]}